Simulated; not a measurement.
{"material": "P-6m2 InSe(0001) on P-3m1 CaMg₂N₂(0001)", "family": "junctions of semiconductors and insulators", "design": {"substrate": "CaMg2N2", "film": "InSe P-6m2", "fit": 1}, "method": "One abrupt interface between two stoichiometric slabs in vacuum, at 0 K, with the film strained to the substrate. Indices are on the axes of each space group's standard setting. Each crystal was relaxed beforehand in r²SCAN+rVV10 in VASP. The learned potential PET-MAD ranked its faces and endings, and with D3 chose the arrangement, and but for magnetic metals and some other magnets set the film's thinning and inner displacements and each slab's far face, which DFT holds as they are. r²SCAN+rVV10 in our DFT code (PAW, 480 eV, dipole correction) relaxed up to 6 Å on each side of the interface, and the same atoms of each slab alone, for up to three pairs of endings. The values are those of the pair with the highest work of separation less the cost of its two cuts, which is the potential's less what the bare slabs gain in DFT. Band edges are those of the unstrained bulk crystals in HSE06, plus any spin–orbit shift from r²SCAN in VASP, lined up by the atoms' potentials in each slab's middle, and followed to the interface along any field there.", "check_against_measurements": {"summary": "The valence offsets were compared with published measurements on 103 pairs, whatever face was measured, and the conduction offsets on 40, many of them derived from measured gaps. They were 0.91 and 0.93 eV off (root mean square). Half of the valence offsets were within 0.38 eV, but 19 missed by over 1 eV, and the worst by 3.9 eV. Sorted afterwards, those with a face that is said to be made neutral by a partly filled plane, or with a warning of a field, did no better than predicting no change, and those with a gap of over 6 eV were about 1.2 eV off. The work and the dipole are unchecked. About a fifth of the library was added after this comparison: most of its magnets, ordered alloys and semimetals, every crystal of over 24 atoms, and those with Pr, Nd or a noble gas.", "properties": {"valence offset": {"bar": "missed, with a mean error in a change of 0.92 eV, against a bar of 0.35 and 1.76 for predicting no change", "least_change_taken_as_resolved": "0.95 eV"}, "conduction offset": {"bar": "missed, with a mean error in a change of 0.70 eV, against a bar of 0.35 and 1.42 for predicting no change", "least_change_taken_as_resolved": "0.95 eV"}}}, "warnings": ["Nothing tests how far the two crystals would react in time, or whether this interface could be grown. Other faces, endings or oxygen contents can give very different values."], "caution": "Some of these results are doubtful; see the notes after them.", "substrate": {"formula": "CaMg2N2", "space_group": "P-3m1", "lattice_lengths_A": [3.523, 3.523, 6.041], "face": "(0001)", "cells_in_the_ending": 1, "outer_planes_before_relaxing": "Mg, N at 0.6 Å, Ca at 2.2 Å", "on_the_relaxed_bare_face": "each element's outermost atom lies at a depth of 0.0 Å for Mg, 0.6 Å for N and 2.2 Å for Ca", "hse06_gap_eV": 3.31, "r2scan_rvv10_gap_without_spin_orbit_coupling_eV": 2.78, "spin_orbit_coupling_included": false, "bare_ionisation_energy_eV": 3.78, "bare_electron_affinity_eV": 0.47}, "film": {"formula": "InSe", "space_group": "P-6m2", "lattice_lengths_A": [4.026, 4.026, 16.891], "face": "(0001)", "cells_in_the_ending": 1, "outer_planes_before_relaxing": "Se, In at 1.3 Å", "on_the_relaxed_bare_face": "each element's outermost atom lies at a depth of 0.0 Å for Se and 1.2 Å for In", "note": "The lattice lengths are the unstrained crystal's, and the bare levels the strained film's.", "hse06_gap_eV": 1.1, "r2scan_rvv10_gap_without_spin_orbit_coupling_eV": 0.79, "spin_orbit_coupling_included": true, "bare_ionisation_energy_eV": 5.68, "bare_electron_affinity_eV": 4.58}, "fit": "3 cells of InSe(0001) on 4 of CaMg₂N₂(0001), with [1-100] along [11-20], in 43.0 Å² and 108 atoms; the film is strained by +1.1% and +1.1% in the plane and −0.6% along its normal", "values": {"valence_offset_eV": -0.78, "conduction_offset_eV": -2.99, "work_of_separation_J_per_m2": 0.41, "shortest_distance_across_A": 2.95, "interface_dipole_eV": 1.12, "alignment": "staggered (type II), with the lower conduction edge in InSe and the higher valence edge in CaMg₂N₂"}, "standard_errors": {"valence_offset_eV": 0.2, "conduction_offset_eV": 0.2, "interface_dipole_eV": 0.2}, "definitions": {"valence_offset_eV": "The film's valence edge less the substrate's.", "conduction_offset_eV": "The film's conduction edge less the substrate's.", "work_of_separation_J_per_m2": "The energy to part the interface into two relaxed slabs, with the film still strained.", "shortest_distance_across_A": "The shortest distance between an atom of the substrate and one of the film.", "interface_dipole_eV": "How far joining raises the film's levels against the substrate's, from where a common vacuum level puts them.", "standard_errors": "Rough allowances for tied endings, a field in a slab, charge in r²SCAN's bands or a semimetal's gap on the k-mesh. They aren't statistical, and leave out the method's own error."}, "search": ["the learned potential PET-MAD, with D3's dispersion, relaxed 32 placings, and has a work of separation of 0.70 J/m² for this one", "CaMg₂N₂ ends, before relaxing and in one cell of its face, in Mg, N at 0.6 Å, Ca at 2.2 Å", "InSe ends, before relaxing and in one cell of its face, in Se, In at 1.3 Å"], "other_endings": [], "bonding": "shortest distance across 2.95 Å (Se–Mg, the film's atom first); contacts within 1.17 times their covalent radii and 0.7 Å of both atoms' shortest: Se–Mg 4.7 per nm² at 2.95–2.96 Å", "structure": {"cell_A": [[7.046, 0.0, 0.0], [-3.523, 6.102, 0.0], [0.0, 0.0, 64.0]], "symbols": "Mg N Ca N Mg Mg N Ca N Mg Mg N Ca N Mg Mg N Ca N Mg Mg N Ca N Mg Mg N Ca N Mg Mg N Ca N Mg Mg N Ca N Mg Mg N Ca N Mg Mg N Ca N Mg Mg N Ca N Mg Mg N Ca N Mg Se In In Se Se In In Se Se In In Se Se In In Se Se In In Se Se In In Se Se In In Se Se In In Se Se In In Se Se In In Se Se In In Se Se In In Se", "substrate_atoms": 60, "positions_from_the_learned_potential_A": [[1.76, 1.02, 7.14], [0.0, 2.04, 7.73], [0.01, 0.0, 9.33], [1.76, 1.02, 10.96], [0.0, 2.03, 11.5], [1.76, 1.02, 13.19], [-0.0, 2.03, 13.75], [0.0, 0.0, 15.37], [1.76, 1.02, 16.98], [-0.0, 2.03, 17.54], [1.76, 1.02, 19.24], [0.0, 2.03, 19.75], [-0.0, 0.01, 21.43], [1.77, 1.02, 22.97], [0.02, 2.06, 23.62], [0.0, 4.07, 7.14], [-1.76, 5.09, 7.73], [-1.75, 3.06, 9.33], [0.0, 4.07, 10.96], [-1.76, 5.09, 11.5], [-0.0, 4.07, 13.19], [-1.76, 5.09, 13.75], [-1.76, 3.05, 15.37], [-0.0, 4.07, 16.98], [-1.76, 5.09, 17.54], [-0.0, 4.07, 19.25], [-1.76, 5.09, 19.75], [5.28, 3.05, 21.43], [-0.02, 4.08, 22.94], [-1.79, 5.1, 23.64], [5.28, 1.02, 7.14], [3.52, 2.04, 7.73], [3.53, 0.0, 9.33], [5.29, 1.02, 10.96], [3.52, 2.03, 11.5], [5.28, 1.02, 13.19], [3.52, 2.03, 13.75], [3.52, 0.0, 15.37], [5.28, 1.02, 16.98], [3.52, 2.03, 17.54], [5.28, 1.02, 19.25], [3.52, 2.04, 19.75], [-0.0, 6.1, 21.43], [5.31, 1.01, 22.94], [3.54, 2.01, 23.64], [3.52, 4.07, 7.14], [1.76, 5.09, 7.73], [1.77, 3.06, 9.33], [3.52, 4.07, 10.96], [1.76, 5.09, 11.5], [3.52, 4.07, 13.19], [1.76, 5.09, 13.75], [1.76, 3.05, 15.37], [3.52, 4.07, 16.98], [1.76, 5.09, 17.54], [3.52, 4.07, 19.25], [1.76, 5.08, 19.75], [1.77, 3.05, 21.42], [3.52, 4.05, 22.96], [1.76, 5.07, 23.61], [-0.38, 1.38, 56.86], [1.97, 5.44, 55.61], [1.96, 5.45, 52.82], [-0.38, 1.38, 51.58], [4.31, 1.38, 48.46], [-0.39, 1.38, 47.22], [-0.39, 1.38, 44.42], [4.31, 1.38, 43.18], [-0.39, 1.38, 40.07], [1.96, 5.44, 38.82], [1.96, 5.45, 36.03], [-0.38, 1.38, 34.79], [4.31, 1.38, 31.67], [-0.39, 1.38, 30.44], [-0.36, 1.38, 27.61], [4.3, 1.37, 26.34], [3.14, 3.41, 56.86], [1.97, 1.38, 55.61], [1.96, 1.38, 52.82], [3.14, 3.42, 51.58], [0.79, 3.41, 48.46], [3.14, 3.41, 47.22], [3.14, 3.42, 44.42], [0.79, 3.42, 43.18], [3.14, 3.41, 40.07], [1.96, 1.38, 38.82], [1.96, 1.38, 36.03], [3.14, 3.42, 34.79], [0.79, 3.41, 31.67], [3.13, 3.42, 30.45], [3.14, 3.39, 27.65], [0.82, 3.4, 26.28], [-0.38, 5.45, 56.86], [-1.55, 3.41, 55.61], [-1.56, 3.42, 52.82], [-0.38, 5.45, 51.58], [-2.74, 5.45, 48.46], [-0.39, 5.45, 47.22], [-0.39, 5.45, 44.42], [-2.73, 5.45, 43.18], [-0.39, 5.44, 40.07], [-1.56, 3.41, 38.82], [-1.56, 3.42, 36.03], [-0.38, 5.45, 34.79], [-2.74, 5.45, 31.67], [-0.38, 5.44, 30.44], [-0.39, 5.41, 27.63], [-2.73, 5.41, 26.33]], "relaxed_positions_A": [[1.76, 1.02, 7.14], [0.0, 2.04, 7.73], [0.01, 0.0, 9.33], [1.76, 1.02, 10.96], [0.0, 2.03, 11.5], [1.76, 1.02, 13.19], [0.0, 2.03, 13.75], [0.0, 0.0, 15.37], [1.76, 1.02, 16.98], [0.0, 2.03, 17.54], [1.76, 1.02, 19.24], [0.0, 2.03, 19.79], [0.0, 0.0, 21.42], [1.77, 1.02, 22.98], [0.01, 2.05, 23.61], [0.0, 4.07, 7.14], [-1.76, 5.09, 7.73], [-1.75, 3.06, 9.33], [0.0, 4.07, 10.96], [-1.76, 5.09, 11.5], [0.0, 4.07, 13.19], [-1.76, 5.09, 13.75], [-1.76, 3.05, 15.37], [0.0, 4.07, 16.98], [-1.76, 5.09, 17.54], [-0.0, 4.07, 19.25], [-1.76, 5.09, 19.79], [5.28, 3.05, 21.43], [-0.01, 4.08, 22.97], [-1.78, 5.09, 23.63], [5.28, 1.02, 7.14], [3.52, 2.04, 7.73], [3.53, 0.0, 9.33], [5.29, 1.02, 10.96], [3.52, 2.03, 11.5], [5.28, 1.02, 13.19], [3.52, 2.03, 13.75], [3.52, 0.0, 15.37], [5.28, 1.02, 16.98], [3.52, 2.03, 17.54], [5.28, 1.02, 19.25], [3.52, 2.03, 19.79], [-0.0, 6.1, 21.43], [5.3, 1.01, 22.97], [3.54, 2.02, 23.63], [3.52, 4.07, 7.14], [1.76, 5.09, 7.73], [1.77, 3.06, 9.33], [3.52, 4.07, 10.96], [1.76, 5.09, 11.5], [3.52, 4.07, 13.19], [1.76, 5.09, 13.75], [1.76, 3.05, 15.37], [3.52, 4.07, 16.98], [1.76, 5.09, 17.54], [3.52, 4.07, 19.24], [1.76, 5.08, 19.79], [1.77, 3.05, 21.42], [3.52, 4.06, 22.98], [1.76, 5.08, 23.6], [-0.37, 1.37, 56.9], [1.98, 5.43, 55.65], [1.97, 5.44, 52.86], [-0.38, 1.37, 51.61], [4.32, 1.37, 48.5], [-0.38, 1.37, 47.25], [-0.38, 1.37, 44.46], [4.32, 1.37, 43.22], [-0.38, 1.36, 40.1], [1.97, 5.43, 38.86], [1.97, 5.44, 36.07], [-0.38, 1.37, 34.82], [4.32, 1.37, 31.71], [-0.38, 1.37, 30.48], [-0.36, 1.38, 27.68], [4.31, 1.37, 26.41], [3.15, 3.4, 56.9], [1.98, 1.36, 55.65], [1.97, 1.37, 52.86], [3.14, 3.4, 51.61], [0.79, 3.4, 48.5], [3.14, 3.4, 47.25], [3.14, 3.4, 44.46], [0.79, 3.4, 43.22], [3.14, 3.4, 40.1], [1.97, 1.36, 38.86], [1.97, 1.37, 36.07], [3.14, 3.4, 34.82], [0.79, 3.4, 31.71], [3.14, 3.4, 30.48], [3.12, 3.38, 27.7], [0.8, 3.4, 26.37], [-0.37, 5.43, 56.9], [-1.55, 3.4, 55.65], [-1.55, 3.4, 52.86], [-0.38, 5.44, 51.61], [-2.73, 5.43, 48.5], [-0.38, 5.43, 47.25], [-0.38, 5.44, 44.46], [-2.73, 5.44, 43.22], [-0.38, 5.43, 40.1], [-1.55, 3.4, 38.86], [-1.55, 3.4, 36.07], [-0.38, 5.44, 34.82], [-2.73, 5.43, 31.71], [-0.38, 5.43, 30.48], [-0.39, 5.43, 27.68], [-2.73, 5.42, 26.41]], "largest_force_eV_per_A": 0.016}, "notes_on_the_results": {"warnings": ["In r²SCAN's narrower gaps the two crystals' bands overlap, so charge that passes between them may make the offsets too small."]}, "run_times": ["structure search with the learned potential PET-MAD and D3 (108 atoms): 99 s on 16 vCPUs (Intel Xeon).", "r²SCAN+rVV10 potentials and edges of a bulk crystal in our DFT code, 2 runs (5 to 8 atoms): 5 to 7 s each on 16 vCPUs (AMD EPYC).", "HSE06 band edges of a bulk crystal in our DFT code, 2 runs (5 to 8 atoms): 5 to 10 s each on 16 vCPUs (AMD EPYC).", "r²SCAN+rVV10 relaxation of a slab in our DFT code, 3 runs (48 to 108 atoms): 49 to 1,103 s each on 16 vCPUs (AMD EPYC, Intel Xeon).", "r²SCAN+rVV10 single point of a slab in our DFT code, 3 runs (48 to 108 atoms): 26 to 250 s each on 16 vCPUs (AMD EPYC, Intel Xeon)."]}